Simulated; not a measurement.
{"series": "Core-level shifts of Ga in rutile GeO₂", "what_changes": "its site, its partner and the charge", "about": "These values are gathered from the members' own records, and the series may have further members that aren't given here. A pair of members is compared in the methods that have both. The methods disagree on it if two put it in opposite orders, each by more than any stated margin, and it's otherwise too close to tell if one is within that margin. Signs are counted likewise. A percentage is null where the mean size is within the margin. Agreement between methods doesn't show that they're right.", "quantities": [{"quantity": "its Ga 2p shift, against the line of Ga_Ge(-1) in the same crystal, in eV", "methods_and_checks": ["Each is a ΔSCF shift in VASP, with a whole core hole, on r²SCAN's structure in a cell of 144 sites, and is positive for a higher binding energy. A small v is a vacancy. This method missed its lab check: r²SCAN's shifts of hosts' atoms were a mean 56% off those measured for the same bonds at surfaces, at interfaces and in films, mostly too large at charged defects and too small at neutral ones, and its shifts of guests were 89% off. That of Si–H in silicon had the wrong sign, and no metal's line was checked."], "members": [{"member": "As_Ge–Ga_Ge(0)", "note": "The Ga has 6 O at 1.92 to 1.97 Å.", "r²SCAN": 0.47, "HSE06": 0.48, "PBEsol": 0.45}, {"member": "F_O–Ga_Ge(0)", "note": "The Ga has 5 O at 1.87 to 1.94 Å and 1 F at 2.07 Å.", "r²SCAN": 0.76, "HSE06": 0.76, "PBEsol": 0.72}, {"member": "Ga_Ge–H_i(0)", "note": "The Ga has 6 O at 1.88 to 2.06 Å.", "r²SCAN": 0.62, "HSE06": 0.63, "PBEsol": 0.59}, {"member": "Ga_Ge–Sb_Ge(0)", "note": "The Ga has 6 O at 1.90 to 1.97 Å.", "r²SCAN": 0.43, "HSE06": 0.43, "PBEsol": 0.41}, {"member": "Ga_Ge–Si_Ge(-1)", "note": "The Ga has 6 O at 1.95 Å.", "r²SCAN": 0.07, "HSE06": 0.07, "PBEsol": 0.07}, {"member": "Ga_Ge–v_O(+1)", "note": "The Ga has 5 O at 1.83 to 1.93 Å.", "r²SCAN": 1.21, "HSE06": 1.25, "PBEsol": 1.18}, {"member": "Ga_Ge–v_O(-1)", "note": "The Ga has 5 O at 1.87 to 1.91 Å.", "r²SCAN": 0.34, "HSE06": 0.36, "PBEsol": 0.33}], "agreement": {"margin": 0.1, "all methods": {"on_each_member's_sign": {"agree": 6, "disagree": 0, "too_close_to_tell": 1}, "on_each_pair's_order": {"agree": 19, "disagree": 0, "too_close_to_tell": 2}}, "HSE06 against r²SCAN": {"on_each_member's_sign": {"agree": 6, "disagree": 0, "too_close_to_tell": 1}, "on_each_pair's_order": {"agree": 19, "disagree": 0, "too_close_to_tell": 2}, "mean_difference": 0.0114, "mean_absolute_difference_as_percent_of_the_mean_size": 2.1, "mean_absolute_difference_in_changes_between_members_as_percent_of_their_mean_size": 3.8}, "PBEsol against r²SCAN": {"on_each_member's_sign": {"agree": 6, "disagree": 0, "too_close_to_tell": 1}, "on_each_pair's_order": {"agree": 19, "disagree": 0, "too_close_to_tell": 2}, "mean_difference": -0.0214, "mean_absolute_difference_as_percent_of_the_mean_size": 3.8, "mean_absolute_difference_in_changes_between_members_as_percent_of_their_mean_size": 3.8}}}]}